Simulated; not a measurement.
{"property": "nucleation of a metal on a surface: a small cluster, flat against heaped", "metal": "Ag", "atoms": 2, "substrate": "bare wurtzite ZnO(10-10)", "series": ["Ag clusters on bare wurtzite ZnO(10-10), by the number of atoms", "Clusters of 2 atoms on bare wurtzite ZnO(10-10), by the metal", "Clusters of 2 Ag atoms, by the substrate"], "slab": "The slab was cut from the bulk crystal, with 4 bilayers, of which the lowest 2 are held. Its back is bare and relaxed. Its cell has 128 atoms.", "method": "Plane-wave PAW DFT, with a dipole correction, a 2×2 k-mesh shifted off Γ and 0.03 eV of Gaussian smearing, from which the energies are extrapolated to none. r²SCAN+rVV10 (cutoff 570 eV) chose the structures. PBEsol (510 eV) and rev-vdW-DF2 (510 eV) relaxed those again wherever they give a value, with no wider search. All are on r²SCAN+rVV10's lattice. HSE06+D3(BJ) (510 eV) gives single points on r²SCAN+rVV10's structures. In the DFT code each final energy had a search for lower electronic states with collinear spins, which doesn't try every magnetic order. There is no spin–orbit, zero-point or thermal term, and no vibrations were calculated. The free atom is in each method's lowest state, which needn't be the real atom's.", "search": "The learned potentials PET-MAD-S v1.6.0 and PET-OMat-S v1.0.0 (with D3) and a third one relaxed 350 random, grown and altered starts, and any that split or came within 4.3 Å of its periodic image was dropped. r²SCAN+rVV10 at 450 eV on a 1×1 k-mesh shifted off Γ began to relax 9 of their low structures, and went on with 5, of which 2 had the full settings. A potential also chose some of the relaxations' steps, but every structure here ends on DFT's own forces (at most 0.06 eV/Å, or 0.08 in the other relaxed methods).", "definitions": "A cluster is heaped if an atom sits on top of others, or stands over 1.2 Å above one and clearly further from the slab, so an upright one counts. Any other is called flat, and can be tilted, puckered or even three-dimensional. Either may be a saddle. One under which a bond of the slab has parted counts apart, as reacted. Reactions, alloying and defects weren't searched for. But for their difference, the energies are of the lower of flat and heaped, and a positive binding is a gain.", "known_errors": "This method missed our own marks against measurements. In r²SCAN+rVV10, dimers' binding on metals had a median error of 47% (0.09 eV; always guessing the measured median gives 34%), too strong in 6 of 14, with the right sign in 10 of 11 changes over 0.1 eV. Lone atoms' binding, nearly all on metals, had a median error of 26% (0.53 eV; always guessing the measured median gives 15%), too strong in 21 of 26, with the right sign in 48 of 62 changes over 0.1 eV. Whether the flat cluster of six is the lower gave the observed wetting in 50 of 59 pairs, and wrongly said 'wets' in 9 and 'does not wet' in 0, while guessing that metals alone are wetted gets 50. No nitride, silica or passivated face was among these. A search of twice the effort from another seed, on 25 random pairs of this sort, ended over 0.1 eV lower for 8 of 129 structures and as much higher for 1 (by at most 1.2 eV, or 11% of that one's binding against free atoms). It found 6 forms that the first hadn't, and missed 3. With a denser mesh (and a metal one layer thicker) or a wider sheet, the binding per atom of 12 clusters of four against free atoms moved by at most 0.09 eV (2%). Heaped less flat moved by at most 0.11 eV (10% of its mean size), but for one case whose new search missed the lowest heap, by 2.0 eV.", "energies_eV": {"binding per atom, against lone adatoms": {"r²SCAN+rVV10": 0.77, "PBEsol": 0.82, "rev-vdW-DF2": 0.72, "HSE06+D3(BJ)": 0.77}, "binding of the last atom, against a lone adatom": {"r²SCAN+rVV10": 1.54, "PBEsol": 1.64, "rev-vdW-DF2": 1.44, "HSE06+D3(BJ)": 1.53}, "energy per atom over the bulk metal": {"r²SCAN+rVV10": 1.04, "PBEsol": 1.08, "rev-vdW-DF2": 0.9}, "binding per atom, against free atoms": {"r²SCAN+rVV10": 2.13, "PBEsol": 2.01, "rev-vdW-DF2": 1.87, "HSE06+D3(BJ)": 1.89}}, "agreement_on_the_sign": {"binding per atom, against lone adatoms": "all 4 methods agree"}, "forms_not_found": {"heaped": "Of the heaped structures that r²SCAN+rVV10 followed, 1 became flat."}, "structures_in_r²SCAN+rVV10": {"surface_cell_ang": [[12.9, 0.0], [0.0, 10.39]], "flat": {"shape": "a line", "raised_atoms": 0, "distances_between_neighbours_ang": [2.63], "each_atom's_nearest_in_the_slab_ang": ["O 2.61, Zn 2.62, Zn 2.63, O 2.84", "O 2.33, Zn 2.61"], "heights_over_the_clean_slab's_highest_atom_but_H_ang": [1.9, 1.62], "largest_move_of_a_slab_atom_but_H_ang": 0.33, "bader_charge_e": 0.29, "atoms'_Hirshfeld_moments_muB": [0.0, 0.0], "moment_of_the_cell_muB": 0.0, "highest_filled_and_lowest_empty_level_on_the_mesh_from_the_vacuum_eV": [-5.17, -3.81], "binding_within_the_cluster_lifted_off_and_frozen_eV": 1.75, "binding_of_that_frozen_cluster_to_the_slab_eV": 2.52, "distance_to_its_periodic_image_ang": 7.9, "atoms_from_its_middle_ang": ["Ag 0.40 1.24 0.14", "Ag -0.40 -1.24 -0.14"], "nearest_slab_atoms_ang": ["O -1.29 -2.73 -1.69", "O 1.84 2.42 -1.69", "Zn -1.27 0.59 -1.79", "Zn 1.81 0.54 -1.96", "Zn 0.29 -2.09 -2.72", "O -1.31 2.49 -1.76", "O 0.25 -0.15 -2.88", "O 1.84 -2.70 -1.75", "Zn 0.28 3.05 -2.64"]}}, "states_in_HSE06+D3(BJ)": {"flat": {"moment_of_the_cell_muB": 0.0, "highest_filled_and_lowest_empty_level_on_the_mesh_from_the_vacuum_eV": [-5.34, -3.35]}, "clean slab": {"band_edges_from_the_vacuum_on_a_2x2_mesh_through_Gamma_eV": [-6.7, -4.17]}}, "lone_adatom": {"binding_against_the_free_atom_eV": {"r²SCAN+rVV10": 1.36, "PBEsol": 1.19, "rev-vdW-DF2": 1.15, "HSE06+D3(BJ)": 1.13}, "in_r²SCAN+rVV10": {"each_atom's_nearest_in_the_slab_ang": ["O 2.23"], "heights_over_the_clean_slab's_highest_atom_but_H_ang": [1.69], "largest_move_of_a_slab_atom_but_H_ang": 0.33, "bader_charge_e": 0.18, "atoms'_Hirshfeld_moments_muB": [0.5], "moment_of_the_cell_muB": 1.0, "highest_filled_and_lowest_empty_level_on_the_mesh_from_the_vacuum_eV": [-4.9, -4.19]}}, "free_atom's_unpaired_electrons": {"r²SCAN+rVV10": 1.0, "PBEsol": 1.0, "rev-vdW-DF2": 1.0, "HSE06+D3(BJ)": 1.0}, "bulk_metal_cohesive_energy_eV": {"r²SCAN+rVV10": 3.17, "PBEsol": 3.09, "rev-vdW-DF2": 2.77}, "clean_slab_in_r²SCAN+rVV10": {"band_edges_from_the_vacuum_on_a_2x2_mesh_through_Gamma_eV": [-5.91, -4.65]}, "run_times": ["relaxations with a learned potential, and not DFT, 5 runs (129 to 130 atoms): 1 to 7 s each on one shared H100.", "search for a cluster's structures on the learned potential PET-MAD-S v1.6.0, 2 runs (129 to 130 atoms): 218 to 561 s each on 8 vCPUs (AMD EPYC).", "search for a cluster's structures on the learned potential PET-OMat-S v1.0.0, 2 runs (129 to 130 atoms): 179 to 392 s each on 8 vCPUs (AMD EPYC).", "r²SCAN+rVV10 points of a first look at a cluster, in the DFT code, 7 runs (129 to 130 atoms): 133 to 448 s each on 8 vCPUs (AMD EPYC, Intel Xeon).", "r²SCAN+rVV10 points of a first look at a cluster (first steps chosen on PET-MAD-S v1.6.0, corrected to them), in the DFT code, 3 runs (129 to 130 atoms): 319 to 672 s each on 8 vCPUs (AMD EPYC, Intel Xeon).", "r²SCAN+rVV10 points of a first look at a cluster (first steps chosen on PET-OMat-S v1.0.0, corrected to them), in the DFT code, 7 runs (129 to 130 atoms): 152 to 367 s each on 8 vCPUs (AMD EPYC, AMD EPYC 9755, Intel Xeon).", "r²SCAN+rVV10 points that relax a cluster (first steps chosen on PET-OMat-S v1.0.0, corrected to them), in the DFT code, 4 runs (129 to 130 atoms): 50 to 678 s each on 8 vCPUs (AMD EPYC, Intel Xeon).", "r²SCAN+rVV10 points that relax a cluster, in the DFT code, 4 runs (129 to 130 atoms): 49 to 247 s each on 8 vCPUs (AMD EPYC, Intel Xeon).", "r²SCAN+rVV10 points that relax a cluster, with the search for lower states (first steps chosen on PET-MAD-S v1.6.0, corrected to them), in the DFT code (130 atoms): 362 s on 16 vCPUs (AMD EPYC).", "r²SCAN+rVV10 points that relax a cluster, with the search for lower states (first steps chosen on PET-OMat-S v1.0.0, corrected to them), in the DFT code, 2 runs (129 to 130 atoms): 1,405 to 1,779 s each on 16 vCPUs (AMD EPYC 9755, Intel Xeon).", "PBEsol points that relax a cluster, with the search for lower states (first steps chosen on PET-MAD-S v1.6.0, corrected to them), in the DFT code (130 atoms): 243 s on 16 vCPUs (AMD EPYC 9755).", "rev-vdW-DF2 points that relax a cluster, with the search for lower states (first steps chosen on PET-MAD-S v1.6.0, corrected to them), in the DFT code (130 atoms): 227 s on 16 vCPUs (Intel Xeon).", "HSE06+D3(BJ) single point of a cluster on its slab, with the search for lower states, in the DFT code, 2 runs (129 to 130 atoms): 2,254 to 4,017 s each on 32 vCPUs (Intel Xeon).", "r²SCAN+rVV10 single points of a cluster lifted off its slab, with the search for lower states, in the DFT code (2 atoms): 31 s on 8 vCPUs (AMD EPYC 9755).", "r²SCAN+rVV10 relaxation of a clean slab (128 atoms): 218 s on 16 vCPUs (AMD EPYC).", "test of whether clusters break a slab's bonds, on the learned potential PET-MAD-S v1.6.0 (132 atoms): 147 s on 4 vCPUs (AMD EPYC).", "test of whether clusters break a slab's bonds, on the learned potential PET-OMat-S v1.0.0 (132 atoms): 102 s on 4 vCPUs (Intel Xeon).", "drawing of a cluster's random starts, 14 runs (129 to 134 atoms): 2 to 5 s each on 4 vCPUs (AMD EPYC, Intel Xeon).", "r²SCAN+rVV10 points that relax a cluster, with the search for lower states, in the DFT code (129 atoms): 1,191 s on 16 vCPUs (AMD EPYC).", "PBEsol relaxation of a clean slab, 2 runs (128 atoms): 20 to 244 s each on 16 vCPUs (AMD EPYC).", "PBEsol points that relax a cluster, with the search for lower states (first steps chosen on PET-OMat-S v1.0.0, corrected to them), in the DFT code (129 atoms): 1,059 s on 16 vCPUs (Intel Xeon).", "rev-vdW-DF2 relaxation of a clean slab, 2 runs (128 atoms): 34 to 273 s each on 16 vCPUs (AMD EPYC).", "rev-vdW-DF2 points that relax a cluster, with the search for lower states (first steps chosen on PET-OMat-S v1.0.0, corrected to them), in the DFT code (129 atoms): 1,168 s on 16 vCPUs (Intel Xeon).", "r²SCAN+rVV10 single point of a clean slab, with the search for lower states, in the DFT code (128 atoms): 152 s on 16 vCPUs (AMD EPYC).", "r²SCAN+rVV10 states of a free atom in the DFT code (1 atoms): 38 s on 8 vCPUs (AMD EPYC).", "r²SCAN+rVV10 relaxation of a bulk metal in the DFT code (1 atoms): 9 s on 8 vCPUs (AMD EPYC).", "r²SCAN+rVV10 single point of a clean slab, for its band edges, in the DFT code (128 atoms): 11 s on one H200.", "PBEsol single point of a clean slab, with the search for lower states, in the DFT code (128 atoms): 90 s on 16 vCPUs (AMD EPYC).", "PBEsol states of a free atom in the DFT code (1 atoms): 12 s on 8 vCPUs (AMD EPYC).", "PBEsol relaxation of a bulk metal in the DFT code (1 atoms): 8 s on 8 vCPUs (AMD EPYC).", "rev-vdW-DF2 single point of a clean slab, with the search for lower states, in the DFT code (128 atoms): 140 s on 16 vCPUs (AMD EPYC).", "rev-vdW-DF2 states of a free atom in the DFT code (1 atoms): 23 s on 8 vCPUs (AMD EPYC).", "rev-vdW-DF2 relaxation of a bulk metal in the DFT code (1 atoms): 9 s on 8 vCPUs (AMD EPYC).", "HSE06+D3(BJ) single point of a clean slab, with the search for lower states, in the DFT code (128 atoms): 55 s on one H200.", "HSE06+D3(BJ) states of a free atom in the DFT code (1 atoms): 24 s on 8 vCPUs (AMD EPYC).", "HSE06+D3(BJ) single point of a clean slab, for its band edges, in the DFT code (128 atoms): 12 s on one H200."]}